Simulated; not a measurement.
{"reaction": "SiBr(OH)3 + H2O → Si(OH)4 + HBr", "what": "Protolysis in the gas: the OH of H2O takes the place of Br on Si, and that leaves with its H.", "about": "One reaction of two uncharged molecules in the gas. The first is a precursor for atomic layer or chemical vapour deposition, a fragment of one or the product of its earlier exchanges, and the other a co-reactant, etchant, by-product or radical that it may meet. Such reactions run where doses overlap, and are only analogues of those on a surface. The reaction was listed by rule, so the same pair may react faster in another way, and its molecules may never have been made. Each is taken as a monomer, though some, such as BH3 and many of Al's, dimerise. Formulas show which atoms are joined, and no multiple bonds.", "method": {"program": "PySCF 2.15.1, in Gaussian basis sets with density fitting. Elements beyond Kr have scalar-relativistic core potentials, and lighter ones no relativity.", "search": "The learned potential OrbMol-v2 searched each molecule's shapes, conformers and spins. It sought the path from random guesses with the bonds half made, and by drawing the free molecules together, and followed each saddle down on both sides. Isomers of one complex are taken to interconvert freely.", "structures": "The lowest few forms of each molecule and the lowest path's saddles were relaxed in ωB97X-D3(BJ), in def2-TZVP with def2-SVP on C and H. So were that path's intermediates, and the reactants' complex and the deepest one where the potential binds them by over 34 kJ/mol, in one whole spin. That functional also gave the harmonic vibrations (by finite differences), the dipoles, the Mayer bond orders and the Hirshfeld charges, whose free atoms are spherical, spin-restricted Hartree–Fock ones.", "energies": "Single points on those structures in def2-TZVPD, with no counterpoise correction. ωB97M-V is the main method, and each molecule has the spin that is lowest in it. Open shells are unrestricted, and so is a singlet saddle, pair's complex or molecule with a partly filled d shell, where ωB97X-D3(BJ) finds that lower. Those states were tested for stability only in that functional, from which the others start. The d⁰ molecules of Cr, Ru and Os were tested too, unless a doubt says otherwise, but are taken as open shells only where all four functionals prefer that by 8 kJ/mol or more, since exact exchange favours it. Other singlet molecules are restricted and untested. r²SCAN has no exact exchange, and usually puts barriers too low. Spin–orbit coupling is left out, but for the levels of free O, OH and halogen atoms, which are from separate first-order PBE0 runs in our DFT code.", "CCSD(T)": "On restricted Hartree–Fock orbitals with a frozen core, in def2-TZVPP, plus MP2's change on going to def2-QZVPP. It isn't extrapolated to a complete basis. Transition metals' outer s and p shells, and the d shells of Ga to Br and In to I, are correlated in these valence bases with no counterpoise correction, which overbinds their saddles and complexes (by up to 26 kJ/mol, or 39%, in a few tests in MP2).", "thermal_terms": "Ideal gases at 1 bar, of rigid rotors with unscaled harmonic vibrations, each in one conformer. The entropy of modes under about 100 cm⁻¹ is damped by Grimme's formula. All the methods share these terms.", "rates": "Transition-state theory from the free reactants over each saddle, with Eckart's tunnelling. That is in series with their meeting, as hard spheres 5 Å across, and with the products' parting, by detailed balance with such a meeting (or for a single product, with its falling apart at kT/h). They're forward rates, in the limit of high pressure, with any complex in a steady state. An error of 10 kJ/mol changes one eightfold at 300 °C. The shared entropies' error can be tenfold too, and isn't in the spread."}, "known_errors": ["Against measurements on small molecules, ωB97M-V missed three of our five marks. Its reaction enthalpies are off by 7 kJ/mol on average (8%) in 27 cases with no transition metal, which passed, and by 20 (24%) in 14 with one, which missed. Its 16 rates of abstraction are off threefold on average, which passed. Its 12 other rates are off twentyfold, and their changes between like cases by 106%, which missed. The worst are its only two of transition metals: Ti(NMe2)4 with NH3 is ten million times too slow, for no known reason, and Fe(CO)4 with H2, which changes spin, 20,000 times too fast. Its 20 activation energies are off by 7 kJ/mol (42%), which missed. In that order CCSD(T), which lacks that Ti case, is off by 6%, 16%, elevenfold, eightfold and 21%. Four more cases have no calculated rate. Nearly all the rates are of silanes and germanes, and none is of Mo, W, Ru, Rh or Ir, nor of an exchange between centres, a silylation, an addition to an oxo or a transfer of O.", "In 47 random cases with a rate, most of them small, a separate search from other random starts gave one over ten times higher in 1 (2%), by 300,000 times, and over ten times lower in 2.", "DFT refines only the potential's lowest saddle for a stage, unless that fails. "], "molecules": {"SiBr(OH)3": {"spin": "singlet", "reacting_bonds": ["Si–Br 2.22 Å, order 1.10"], "charges_e": ["Si +0.51"], "dipole_D": 0.59, "symmetry_number": 3}, "H2O": {"spin": "singlet", "reacting_bonds": ["H–O 0.96 Å, order 1.00"], "dipole_D": 2.05, "symmetry_number": 2}, "Si(OH)4": {"spin": "singlet", "reacting_bonds": ["Si–O 1.64 Å, order 1.25"], "charges_e": ["Si +0.57"], "dipole_D": 0.01, "symmetry_number": 2}, "HBr": {"spin": "singlet", "reacting_bonds": ["H–Br 1.42 Å, order 0.99"], "dipole_D": 0.95, "symmetry_number": 1}}, "reaction_enthalpy_at_298_K_kJ_mol": {"ωB97M-V": -23.4, "PW6B95-D3(BJ)": -21.7, "PBE0-D3(BJ)": -16.0, "r²SCAN-D4": -22.0, "CCSD(T)": -25.4, "range": "9.4 kJ/mol, 43% of their mean size", "signs": "agree"}, "of_which_zero_point_kJ_mol": -4.3, "reaction_entropy_at_298_K_J_mol_K": -15.0, "ωB97M-V_reaction_free_energy_at_1_bar_kJ_mol": {"100 °C": -18.0, "200 °C": -16.7, "300 °C": -15.6, "400 °C": -14.7}, "paths": [{"whole_spin": "singlet", "tries": 336, "path": "The lowest found. A lower one may exist.", "stages": [{"saddle_between": "the reactants' complex and the products' complex, by descents in DFT", "imaginary_mode_cm-1": "88i", "enthalpy_over_the_free_reactants_at_298_K_kJ_mol": {"ωB97M-V": 41.5, "PW6B95-D3(BJ)": 42.2, "PBE0-D3(BJ)": 42.8, "r²SCAN-D4": 40.0, "CCSD(T)": 48.3, "range": "8.3 kJ/mol, 19% of their mean size", "signs": "agree"}, "of_which_zero_point_kJ_mol": 15.5, "entropy_at_298_K_J_mol_K": -169.5, "parting": ["Si–Br 2.44 Å, order 0.81", "H–O 0.97 Å, order 0.93"], "forming": ["Si–O 1.97 Å, order 0.57", "H–Br 2.45 Å, order 0.06"], "charge_on_the_first_reactants_atoms_e": -0.27, "structure_Å": "O 0.00 0.00 0.00; H 0.59 0.75 0.13; Si -1.60 0.38 -0.16; O -2.14 -1.19 -0.02; H -1.45 -1.84 -0.19; O -2.11 0.89 -1.62; H -1.99 1.83 -1.79; Br -1.18 2.57 0.82; O -3.24 0.64 0.91; H -3.51 -0.22 1.27; H -3.15 1.32 1.59"}], "lowest_complexes_found": [{"what": "the reactants' complex", "enthalpy_over_the_free_reactants_at_298_K_kJ_mol": {"ωB97M-V": -28.2, "PW6B95-D3(BJ)": -26.4, "PBE0-D3(BJ)": -28.6, "r²SCAN-D4": -29.9, "range": "3.5 kJ/mol, 12% of their mean size", "signs": "agree"}, "entropy_at_298_K_J_mol_K": -124.7, "parting": ["Si–Br 2.23 Å, order 1.09", "H–O 0.97 Å, order 0.98"], "forming": ["Si–O 3.25 Å, order 0.07", "H–Br 3.37 Å, order 0.00"], "charge_on_the_first_reactants_atoms_e": -0.06}]}], "rates": {"°C": [100, 200, 300, 400], "log10_rate_constant_cm3_per_molecule_and_s": {"ωB97M-V": [-21.0, -19.6, -18.6, -17.9], "PW6B95-D3(BJ)": [-21.1, -19.7, -18.7, -18.0], "PBE0-D3(BJ)": [-21.2, -19.8, -18.8, -18.0], "r²SCAN-D4": [-20.8, -19.4, -18.5, -17.8], "CCSD(T)": [-22.0, -20.4, -19.3, -18.5], "range": [1.2, 1.0, 0.8, 0.7]}, "ωB97M-V_log10_chance_per_collision": [-11.8, -10.4, -9.5, -8.8], "ωB97M-V_limited_at_300_°C_by": "a saddle", "ωB97M-V_tunnelling_factor_at_the_highest_saddle": [1.0, 1.0, 1.0, 1.0]}, "run_times": ["search over shapes, conformers and spins, with the learned potential OrbMol-v2, 4 runs (2 to 9 atoms): 13 to 28 s each on 4 vCPUs (AMD EPYC, Intel Xeon).", "ωB97X-D3(BJ) relaxations and vibrations, and single points in four functionals, in PySCF, 2 runs (8 to 9 atoms): 128 to 205 s each on 8 vCPUs (AMD EPYC, Intel Xeon).", "ωB97X-D3(BJ) relaxations and vibrations, and single points in four functionals, in PySCF, 2 runs (2 to 3 atoms): 10 to 18 s each on 4 vCPUs (AMD EPYC).", "search for a reaction's path, with the learned potential OrbMol-v2, 2 runs (11 atoms): 183 to 599 s each on 16 vCPUs (AMD EPYC, Intel Xeon).", "ωB97X-D3(BJ) saddle search and vibrations, and single points in four functionals, in PySCF (11 atoms): 1,141 s on 8 vCPUs (AMD EPYC).", "ωB97X-D3(BJ) relaxation of a complex, its vibrations, and single points in four functionals, in PySCF (11 atoms): 508 s on 8 vCPUs (AMD EPYC).", "CCSD(T) in a triple-zeta basis, and MP2 in that and a quadruple-zeta one, in PySCF (11 atoms): 1,498 s on 16 vCPUs (Intel Xeon).", "CCSD(T) in a triple-zeta basis, and MP2 in that and a quadruple-zeta one, in PySCF, 2 runs (8 to 9 atoms): 272 to 331 s each on 8 vCPUs (AMD EPYC, Intel Xeon).", "CCSD(T) in a triple-zeta basis, and MP2 in that and a quadruple-zeta one, in PySCF, 2 runs (2 to 3 atoms): 5 to 6 s each on 4 vCPUs (AMD EPYC)."]}